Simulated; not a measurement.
{"formula": "SeAtBr", "space_group": "P1", "property": "Bader charges", "method": {"name": "r²SCAN+rVV10, with Bader's analysis of the density", "program": "our DFT code", "known_error": "In our tests on over 100 crystals, our DFT code's and VASP's mean charges of an element differed by 0.01 e in the median, and by about 0.3 e at most, in perchlorates, where our DFT code's match a calculation with all the electrons."}, "notes": ["Sites are numbered by element in the order of the structure's list, and are given only where an element's atoms differ by 0.05 e or more.", "A Bader charge is not an oxidation state: in a salt it's usually smaller, and in an alloy it also counts how the atoms share the space.", "Our own script averages the atoms' charges, and gives any maximum of the density on a bond between two like atoms of a non-metal or metalloid to those atoms.", "The values leave out spin–orbit coupling.", "The remaining notes are on the crystal's structure and ground state.", "Nearly all the compounds of At from which the hull is built are copies of like elements' compounds, so a missing competing phase is likelier than usual.", "Spin–orbit coupling, left out unless a result names it, is strong in At. In our r²SCAN tests it raised four astatides' formation energies by 0.2 eV per At atom, lowered KAtF₄'s by as much, and narrowed the astatides' gaps by up to 0.9 eV."], "caution": "The crystal's structure or ground state is in some doubt; see the notes after the results.", "values": {"mean_charges_e": {"Se": 0.09, "At": 0.24, "Br": -0.33}, "charges_of_unlike_sites_e": {"Se1": 0.23, "Se2": -0.05, "Br1": -0.43, "Br2": -0.23}, "mean_basin_volumes_Å3": {"Se": 28.9, "At": 46.2, "Br": 39.5}}, "structure": {"cell": {"a": 5.858, "b": 6.588, "c": 6.033, "alpha": 86.41, "beta": 87.2, "gamma": 88.41}, "sites": [["Se", "1a", 0, 0, 0], ["Se", "1a", 0.1335, 0.3192, 0.0863], ["At", "1a", 0.2375, 0.5382, 0.6991], ["At", "1a", 0.7477, 0.5367, 0.194], ["Br", "1a", 0.3647, 0.82, 0.3157], ["Br", "1a", 0.7221, 0.0922, 0.742]], "relaxed_in": "r²SCAN+rVV10", "starting_structure": "a guess, made by putting other elements into another crystal's structure, with its cell estimated from like compounds, by learned potentials and a fit to DFT's volumes"}, "ground_state": {"method": "r²SCAN+rVV10", "program": "our DFT code", "energy_above_hull_meV_per_atom": 39, "magnetic_order": "none"}, "notes_on_the_results": {"notes": ["The remaining notes are on the crystal's structure and ground state.", "The crystal's relaxation moved far from the starting structure.", "At its size, the gap in r²SCAN+rVV10 is typically 20 to 40% too narrow, by our tests, and can be under half the real one."]}, "run_times": {"this_property": ["Our DFT code, r²SCAN+rVV10 single point with Bader charges (6 atoms, 180 k-points): 31 s on 16 vCPUs (Intel Xeon)."]}}